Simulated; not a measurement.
{"series": "The wires of PtAl (B20) along [100]", "what_changes": "the diameter, and with it the cross-section's shape and any surplus element", "about": "These values are gathered from the members' own records, and the series may have further members that aren't given here. A pair of members is compared in the methods that have both. The methods disagree on it if two put it in opposite orders, each by more than any stated margin, and it's otherwise too close to tell if one is within that margin. Signs are counted likewise. A percentage is null where the mean size is within the margin. Agreement between methods doesn't show that they're right.", "quantities": [{"quantity": "the ballistic conductance per area along [100], in 1/(fΩ m²)", "methods_and_checks": [{"for": ["0.48 nm, of Al3Pt3", "0.55 nm, of Al4Pt4", "0.87 nm, of Al10Pt10", "0.95 nm, of Al12Pt12", "1.20 nm, of Al19Pt19", "1.58 nm, of Al33Pt33"], "about": "Plane-wave DFT in VASP, for perfect, free-standing cuts through the crystal, relaxed in r²SCAN in their shortest repeat, and scaled to each other method's lattice. PBEsol+SOC has spin–orbit coupling. Sizes are nominal. The ballistic conductance counts the open channels at 300 K, and isn't a resistivity. It hasn't been checked against measurements."}, {"for": ["2.10 nm, of Al58Pt58"], "about": "Plane-wave DFT in VASP, for perfect, free-standing cuts through the crystal, relaxed in r²SCAN in their shortest repeat, and scaled to each other method's lattice. Sizes are nominal. The ballistic conductance counts the open channels at 300 K, and isn't a resistivity. It hasn't been checked against measurements."}], "members": [{"member": "0.48 nm, of Al3Pt3", "note": "An atom moved by 0.9 Å from the ideal cut, so this has partly rebuilt itself, and may no longer have the named faces or the crystal's packing.", "r²SCAN": 1.3, "PBEsol": 1.31, "RPBE": 1.27, "PBEsol+SOC": 1.31}, {"member": "0.55 nm, of Al4Pt4", "note": "An atom moved by 1.1 Å from the ideal cut, so this has partly rebuilt itself, and may no longer have the named faces or the crystal's packing.", "r²SCAN": 1.62, "PBEsol": 1.6, "RPBE": 1.57, "PBEsol+SOC": 1.14}, {"member": "0.87 nm, of Al10Pt10", "note": "In PBEsol and RPBE the conductance changes by over half within 0.1 eV of the chemical potential, so a small error in the levels would move it much.", "r²SCAN": 0.296, "PBEsol": 0.301, "RPBE": 0.285, "PBEsol+SOC": 0.281}, {"member": "0.95 nm, of Al12Pt12", "note": "In r²SCAN, PBEsol, RPBE and PBEsol+SOC the conductance changes by over half within 0.1 eV of the chemical potential, so a small error in the levels would move it much.", "r²SCAN": 0.312, "PBEsol": 0.31, "RPBE": 0.311, "PBEsol+SOC": 0.287}, {"member": "1.20 nm, of Al19Pt19", "r²SCAN": 0.229, "PBEsol": 0.239, "RPBE": 0.214, "PBEsol+SOC": 0.221}, {"member": "1.58 nm, of Al33Pt33", "r²SCAN": 0.192, "PBEsol": 0.193, "RPBE": 0.187, "PBEsol+SOC": 0.19}, {"member": "2.10 nm, of Al58Pt58", "r²SCAN": 0.187, "PBEsol": 0.183, "RPBE": 0.169}], "agreement": {"margin": 0.006, "all methods": {"on_each_member's_sign": {"agree": 7, "disagree": 0}, "on_each_pair's_order": {"agree": 18, "disagree": 1, "too_close_to_tell": 2}}, "PBEsol against r²SCAN": {"on_each_member's_sign": {"agree": 7, "disagree": 0}, "on_each_pair's_order": {"agree": 20, "disagree": 0, "too_close_to_tell": 1}, "mean_difference": 0.0, "mean_absolute_difference_as_percent_of_the_mean_size": 1.3, "mean_absolute_difference_in_changes_between_members_as_percent_of_their_mean_size": 1.9}, "RPBE against r²SCAN": {"on_each_member's_sign": {"agree": 7, "disagree": 0}, "on_each_pair's_order": {"agree": 20, "disagree": 0, "too_close_to_tell": 1}, "mean_difference": -0.0186, "mean_absolute_difference_as_percent_of_the_mean_size": 3.1, "mean_absolute_difference_in_changes_between_members_as_percent_of_their_mean_size": 3.1}, "PBEsol+SOC against r²SCAN": {"on_each_member's_sign": {"agree": 6, "disagree": 0}, "on_each_pair's_order": {"agree": 13, "disagree": 1, "too_close_to_tell": 1}, "mean_difference": -0.0867, "mean_absolute_difference_as_percent_of_the_mean_size": 13.7, "mean_absolute_difference_in_changes_between_members_as_percent_of_their_mean_size": 24.4}}}, {"quantity": "the excess energy over the bulk and any surplus element, for the nominal surface, in J/m²", "methods_and_checks": [{"for": ["0.48 nm, of Al3Pt3", "0.55 nm, of Al4Pt4", "0.87 nm, of Al10Pt10", "0.95 nm, of Al12Pt12", "1.20 nm, of Al19Pt19", "1.58 nm, of Al33Pt33"], "about": "Plane-wave DFT in VASP, for perfect, free-standing cuts through the crystal, relaxed in r²SCAN in their shortest repeat, and scaled to each other method's lattice. PBEsol+SOC has spin–orbit coupling. Sizes are nominal. The ballistic conductance counts the open channels at 300 K, and isn't a resistivity. It hasn't been checked against measurements."}, {"for": ["2.10 nm, of Al58Pt58"], "about": "Plane-wave DFT in VASP, for perfect, free-standing cuts through the crystal, relaxed in r²SCAN in their shortest repeat, and scaled to each other method's lattice. Sizes are nominal. The ballistic conductance counts the open channels at 300 K, and isn't a resistivity. It hasn't been checked against measurements."}], "members": [{"member": "0.48 nm, of Al3Pt3", "note": "An atom moved by 0.9 Å from the ideal cut, so this has partly rebuilt itself, and may no longer have the named faces or the crystal's packing.", "r²SCAN": 1.87, "PBEsol": 1.97, "RPBE": 1.46}, {"member": "0.55 nm, of Al4Pt4", "note": "An atom moved by 1.1 Å from the ideal cut, so this has partly rebuilt itself, and may no longer have the named faces or the crystal's packing.", "r²SCAN": 1.73, "PBEsol": 1.86, "RPBE": 1.33}, {"member": "0.87 nm, of Al10Pt10", "note": "In PBEsol and RPBE the conductance changes by over half within 0.1 eV of the chemical potential, so a small error in the levels would move it much.", "r²SCAN": 1.89, "PBEsol": 1.98, "RPBE": 1.5}, {"member": "0.95 nm, of Al12Pt12", "note": "In r²SCAN, PBEsol, RPBE and PBEsol+SOC the conductance changes by over half within 0.1 eV of the chemical potential, so a small error in the levels would move it much.", "r²SCAN": 1.93, "PBEsol": 2.02, "RPBE": 1.54}, {"member": "1.20 nm, of Al19Pt19", "r²SCAN": 1.88, "PBEsol": 1.97, "RPBE": 1.5}, {"member": "1.58 nm, of Al33Pt33", "r²SCAN": 1.85, "PBEsol": 1.95, "RPBE": 1.48}, {"member": "2.10 nm, of Al58Pt58", "r²SCAN": 1.81, "PBEsol": 1.9, "RPBE": 1.45}], "agreement": {"margin": 0.03, "all methods": {"on_each_member's_sign": {"agree": 7, "disagree": 0}, "on_each_pair's_order": {"agree": 13, "disagree": 0, "too_close_to_tell": 8}}, "PBEsol against r²SCAN": {"on_each_member's_sign": {"agree": 7, "disagree": 0}, "on_each_pair's_order": {"agree": 15, "disagree": 0, "too_close_to_tell": 6}, "mean_difference": 0.0986, "mean_absolute_difference_as_percent_of_the_mean_size": 5.3, "mean_absolute_difference_in_changes_between_members_as_percent_of_their_mean_size": 19.0}, "RPBE against r²SCAN": {"on_each_member's_sign": {"agree": 7, "disagree": 0}, "on_each_pair's_order": {"agree": 13, "disagree": 0, "too_close_to_tell": 8}, "mean_difference": -0.386, "mean_absolute_difference_as_percent_of_the_mean_size": 20.8, "mean_absolute_difference_in_changes_between_members_as_percent_of_their_mean_size": 27.8}}}]}